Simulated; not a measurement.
{"series": "Clusters of 2 Mo atoms", "what_changes": "the substrate", "about": "These values are gathered from the members' own records, and the series may have further members that aren't given here. A pair of members is compared in the methods that have both. The methods disagree on it if two put it in opposite orders, each by more than any stated margin, and it's otherwise too close to tell if one is within that margin. Signs are counted likewise. A percentage is null where the mean size is within the margin. Agreement between methods doesn't show that they're right.", "quantities": [{"quantity": "binding per atom, against lone adatoms, in eV", "methods_and_checks": ["Slab DFT in our DFT code, on the lowest flat and heaped clusters that a search with learned potentials and DFT found. Each semilocal method relaxed those, and any hybrid's or VASP's values are single points. A positive binding is a gain. One that breaks or much stretches a bond of the slab counts as reacted, and is used only where no other was found, or where most clusters react. A cluster is heaped if an atom sits on top of others, or stands over 1.2 Å above one and clearly further from the slab, so an upright one counts. Any other is called flat, and can be tilted, puckered or even three-dimensional. Either may be a saddle. This method missed our own marks against measurements. In r²SCAN+rVV10, dimers' binding on metals had a median error of 47% (0.09 eV; always guessing the measured median gives 34%), too strong in 6 of 14, with the right sign in 10 of 11 changes over 0.1 eV. Lone atoms' binding, nearly all on metals, had a median error of 26% (0.53 eV; always guessing the measured median gives 15%), too strong in 21 of 26, with the right sign in 48 of 62 changes over 0.1 eV. Whether the flat cluster of six is the lower gave the observed wetting in 50 of 59 pairs, and wrongly said 'wets' in 9 and 'does not wet' in 0, while guessing that metals alone are wetted gets 50. No nitride, silica or passivated face was among these. The search can miss a form's lowest cluster, and the slab, its mesh or a sheet's cell can be too small. A search of twice the effort from another seed, on 25 random pairs whose surface mostly stays intact, ended over 0.1 eV lower for 8 of 129 structures and as much higher for 1 (by at most 1.2 eV, or 11% of that one's binding against free atoms). It found 6 forms that the first hadn't, and missed 3. With a denser mesh (and a metal one layer thicker) or a wider sheet, the binding per atom of 12 clusters of four against free atoms moved by at most 0.09 eV (2%). Heaped less flat moved by at most 0.11 eV (10% of its mean size), but for one case whose new search missed the lowest heap, by 2.0 eV."], "members": [{"member": "4H-SiC(0001), with one H on each top Si atom", "note": "In PBEsol its lone adatom is another, from a wider search. The surface reacts, and a lower structure may well have been missed.", "r²SCAN+rVV10": 1.35, "PBEsol": 1.03, "rev-vdW-DF2": 1.41, "HSE06+D3(BJ)": 1.22}, {"member": "Ag(111)", "r²SCAN+rVV10": 1.07, "RPBE": 1.44, "PBEsol": 1.87}, {"member": "Al(111)", "note": "Its own record lists doubts.", "r²SCAN+rVV10": 0.87, "RPBE": 0.9, "PBEsol": 1.04}, {"member": "Co(0001)", "RPBE": 0.5, "r²SCAN+rVV10": 0.67}, {"member": "Cu(100)", "r²SCAN+rVV10": 1.08, "RPBE": 1.37, "PBEsol": 1.68}, {"member": "Cu(111)", "r²SCAN+rVV10": 1.01, "RPBE": 1.34, "PBEsol": 1.72}, {"member": "Ir(111)", "r²SCAN+rVV10": -0.07, "RPBE": -0.07, "PBEsol": -0.02}, {"member": "Mo(110)", "r²SCAN+rVV10": 0.19, "RPBE": 0.18, "PBEsol": 0.23}, {"member": "Mo(110), with half a layer of O in threefold hollows (2×1)", "note": "The surface reacts, and a lower structure may well have been missed.", "r²SCAN+rVV10": 1.02, "RPBE": 1.01, "PBEsol": 1.01}, {"member": "Pt(111)", "note": "Its own record lists doubts.", "r²SCAN+rVV10": 0.15, "RPBE": 0.11, "PBEsol": 0.23}, {"member": "Rh(111)", "note": "Its own record lists doubts.", "PBEsol": 0.01, "r²SCAN+rVV10": 0.01, "RPBE": 0.0}, {"member": "Ru(0001)", "r²SCAN+rVV10": -0.11, "RPBE": -0.09, "PBEsol": -0.08}, {"member": "Ru(0001), with a full layer of H in fcc hollows", "note": "The surface reacts, and a lower structure may well have been missed.", "r²SCAN+rVV10": 0.74, "RPBE": 0.79, "PBEsol": 0.71}, {"member": "Ru(0001), with a quarter layer of O in hcp hollows (2×2)", "note": "A reacted structure lies 3.6 eV lower in r²SCAN+rVV10. Its own record lists doubts.", "r²SCAN+rVV10": 0.45, "RPBE": 0.5, "PBEsol": 0.48}, {"member": "Si(100)-(2×1), with one Cl on each dimer atom", "note": "In r²SCAN+rVV10 the lone adatom has sunk into the surface, while 2 of the 2 atoms of the cluster that the energies use lie over 1.5 Å higher. So its bindings against lone adatoms include the cost of bringing those up, and don't say how atoms bind when they meet on top of the surface. In rev-vdW-DF2 its lone adatom is another, from a wider search. The surface reacts, and a lower structure may well have been missed.", "r²SCAN+rVV10": 0.9, "PBEsol": 0.56, "rev-vdW-DF2": 0.87, "HSE06+D3(BJ)": 0.76}, {"member": "Si(100)-(2×1), with one H on each dimer atom", "note": "The cluster that the energies use lies wholly beneath the slab's top layer, so they say nothing of how the metal binds to this surface or wets it. The surface reacts, and a lower structure may well have been missed.", "r²SCAN+rVV10": 0.11, "PBEsol": 0.17, "rev-vdW-DF2": 0.2, "HSE06+D3(BJ)": 0.01}, {"member": "Si(100)-(2×1), with one OH and one H on each dimer, and every OH on the same side of the row", "note": "The cluster that the energies use lies wholly beneath the slab's top layer, so they say nothing of how the metal binds to this surface or wets it. The surface reacts, and a lower structure may well have been missed.", "r²SCAN+rVV10": 0.19, "PBEsol": 0.25, "rev-vdW-DF2": 0.28, "HSE06+D3(BJ)": 0.12}, {"member": "Si(111), with one H on each top Si atom", "note": "The cluster that the energies use lies wholly beneath the slab's top layer, so they say nothing of how the metal binds to this surface or wets it. The surface reacts, and a lower structure may well have been missed.", "r²SCAN+rVV10": 0.78, "PBEsol": 0.62, "rev-vdW-DF2": 0.74, "HSE06+D3(BJ)": 0.61}, {"member": "Ta(110)", "r²SCAN+rVV10": 0.24, "RPBE": 0.22, "PBEsol": 0.28}, {"member": "Ti(0001)", "note": "Its own record lists doubts.", "PBEsol": 0.29, "r²SCAN+rVV10": 0.44, "RPBE": 0.38}, {"member": "TiN(111), with a full layer of F in the places of the next N", "note": "A reacted structure lies 1.6 eV lower in r²SCAN+rVV10. Its own record lists doubts.", "r²SCAN+rVV10": 1.29, "RPBE": 1.81, "PBEsol": 2.33}, {"member": "TiN(111), with a full layer of NH in the places of the next N", "note": "A reacted structure lies 2.0 eV lower in r²SCAN+rVV10. Its own record lists doubts.", "r²SCAN+rVV10": 0.17, "RPBE": 0.17, "PBEsol": 0.11}, {"member": "TiN(111), with a full layer of O in the places of the next N", "r²SCAN+rVV10": 0.15, "RPBE": 0.13, "PBEsol": -0.21}, {"member": "TiN(111), with a full layer of O in the places of the next N, and H on one O in three", "note": "Its own record lists doubts.", "r²SCAN+rVV10": 1.06, "RPBE": 1.05, "PBEsol": 0.68}, {"member": "W(110)", "r²SCAN+rVV10": 0.07, "RPBE": 0.07, "PBEsol": 0.15}, {"member": "W(110), with half a layer of O in threefold hollows (2×1)", "note": "The surface reacts, and a lower structure may well have been missed.", "r²SCAN+rVV10": 1.11, "RPBE": 1.1, "PBEsol": 1.1}, {"member": "a free monolayer of MoS₂, with one top S in 16 missing", "note": "The lone adatom sits in the cell's one vacancy, so a binding against lone adatoms or smaller clusters sets one cluster on one vacancy against parts that each have their own. It's far weaker than the binding of an atom that arrives over the perfect sheet, and a negative value doesn't mean that the atoms repel. Its flat form's atoms differ in height by 0.9 Å, so that form isn't a level layer. A reacted structure lies 0.6 eV lower in r²SCAN+rVV10. Its own record lists doubts.", "r²SCAN+rVV10": -0.05, "PBEsol": 0.3, "rev-vdW-DF2": 0.2, "HSE06+D3(BJ)": -0.3}, {"member": "bare AlN(10-10)", "PBEsol": 1.43, "rev-vdW-DF2": 1.43, "HSE06+D3(BJ)": 1.04}, {"member": "bare C54-TiSi₂(001)", "note": "A reacted structure lies 2.8 eV lower in r²SCAN+rVV10. Its own record lists doubts.", "r²SCAN+rVV10": 0.39, "RPBE": 0.35, "PBEsol": 0.42}, {"member": "bare CoSi₂(111), ending in a Si–Co–Si trilayer", "note": "Its flat form's atoms differ in height by 0.8 Å, so that form isn't a level layer.", "r²SCAN+rVV10": -1.1, "RPBE": -0.86}, {"member": "bare GaAs(110)", "note": "The surface reacts, and a lower structure may well have been missed.", "r²SCAN+rVV10": 0.67, "PBEsol": 0.68, "rev-vdW-DF2": 0.58, "HSE06+D3(BJ)": 0.53}, {"member": "bare GaN(10-10)", "note": "Its own record lists doubts.", "r²SCAN+rVV10": 0.96, "PBEsol": 1.21, "rev-vdW-DF2": 1.12, "HSE06+D3(BJ)": 0.94}, {"member": "bare InP(110)", "note": "The cluster that the energies use lies wholly beneath the slab's top layer, so they say nothing of how the metal binds to this surface or wets it. The surface reacts, and a lower structure may well have been missed.", "r²SCAN+rVV10": 0.65, "PBEsol": 0.66, "rev-vdW-DF2": 0.44, "HSE06+D3(BJ)": 0.54}, {"member": "bare IrO₂(110)", "note": "A reacted structure lies 1.8 eV lower in r²SCAN+rVV10. Its own record lists doubts.", "r²SCAN+rVV10": 0.38, "RPBE": 0.47, "PBEsol": 0.63}, {"member": "bare MgO(100)", "r²SCAN+rVV10": 1.44, "PBEsol": 2.41, "rev-vdW-DF2": 2.27, "HSE06+D3(BJ)": 1.36}, {"member": "bare NiAl(110)", "note": "In RPBE its lone adatom is another, from a wider search.", "r²SCAN+rVV10": 0.89, "RPBE": 1.06}, {"member": "bare NiSi(010), in the setting Pnma, whose b is the shortest axis", "note": "The surface reacts, and a lower structure may well have been missed.", "r²SCAN+rVV10": 0.12, "RPBE": 0.2}, {"member": "bare RuAl(110)", "note": "Its own record lists doubts.", "PBEsol": -0.03, "r²SCAN+rVV10": 0.07, "RPBE": 0.06}, {"member": "bare Si(100), with buckled dimers (p(2×2))", "note": "Its own record lists doubts.", "r²SCAN+rVV10": 0.46, "PBEsol": -0.1, "rev-vdW-DF2": 0.12, "HSE06+D3(BJ)": 0.7}, {"member": "bare Si₀.₅Ge₀.₅(100), with buckled dimers (p(2×2))", "note": "A reacted structure lies 0.7 eV lower in r²SCAN+rVV10. Its own record lists doubts.", "r²SCAN+rVV10": 0.48, "rev-vdW-DF2": 0.52, "HSE06+D3(BJ)": 0.62}, {"member": "bare TaC(100)", "r²SCAN+rVV10": 0.89, "RPBE": 0.98}, {"member": "bare TiC(100)", "r²SCAN+rVV10": 0.38, "RPBE": 0.45, "PBEsol": 0.48}, {"member": "bare TiN(100)", "r²SCAN+rVV10": 1.15, "RPBE": 1.28, "PBEsol": 1.42}, {"member": "bare TiN(111), ending in Ti", "note": "Its own record lists doubts.", "PBEsol": 0.8, "r²SCAN+rVV10": 0.72, "RPBE": 0.73}, {"member": "bare WC(0001), ending in W", "r²SCAN+rVV10": 0.1, "RPBE": 0.12, "PBEsol": 0.17}, {"member": "bare ZrN(100)", "r²SCAN+rVV10": 0.8, "RPBE": 0.86, "PBEsol": 0.97}, {"member": "bare bixbyite In₂O₃(111)", "note": "The cluster that the energies use lies wholly beneath the slab's top layer, so they say nothing of how the metal binds to this surface or wets it. The surface reacts, and a lower structure may well have been missed.", "r²SCAN+rVV10": -0.64, "PBEsol": -1.22, "rev-vdW-DF2": -1.16, "HSE06+D3(BJ)": -0.42}, {"member": "bare cubic TaN(100), distorted", "note": "Its own record lists doubts.", "PBEsol": 0.89, "r²SCAN+rVV10": 0.73, "RPBE": 0.74}, {"member": "bare hexagonal La₂O₃(0001)", "r²SCAN+rVV10": 1.64, "PBEsol": 2.47, "rev-vdW-DF2": 2.21, "HSE06+D3(BJ)": 1.35}, {"member": "bare monoclinic HfO₂(-111)", "note": "Its own record lists doubts.", "r²SCAN+rVV10": 1.49, "PBEsol": 2.32, "rev-vdW-DF2": 2.13, "HSE06+D3(BJ)": 1.32}, {"member": "bare monoclinic WO₃(001)", "note": "Its own record lists doubts.", "r²SCAN+rVV10": -0.43, "PBEsol": -0.55, "rev-vdW-DF2": -0.27, "HSE06+D3(BJ)": -0.35}, {"member": "bare monoclinic ZrO₂(-111)", "note": "Its own record lists doubts.", "r²SCAN+rVV10": 1.4, "PBEsol": 1.66, "rev-vdW-DF2": 1.69, "HSE06+D3(BJ)": 1.33}, {"member": "bare rutile TiO₂(110)", "note": "Its own record lists doubts.", "r²SCAN+rVV10": 0.75, "PBEsol": 1.02, "HSE06+D3(BJ)": 0.9}, {"member": "bare tetragonal W₂N(001), of the β-Mo₂N type", "note": "A reacted structure lies 2.3 eV lower in PBEsol. Its own record lists doubts.", "PBEsol": 0.2, "r²SCAN+rVV10": 0.23, "RPBE": 0.22}, {"member": "bare α-Al₂O₃(0001)", "note": "Its flat form's atoms differ in height by 1.4 Å, so that form isn't a level layer.", "r²SCAN+rVV10": 1.31, "PBEsol": 1.94, "rev-vdW-DF2": 1.84, "HSE06+D3(BJ)": 1.26}, {"member": "bare α-MoO₃(010)", "note": "Its heaped form reaches 1.5 Å deeper than the flat one, into the surface or a hollow of it, and so isn't a mound on top. Its own record lists doubts.", "r²SCAN+rVV10": 0.37, "PBEsol": 0.61, "rev-vdW-DF2": 0.62, "HSE06+D3(BJ)": 0.19}, {"member": "bare β-Mo₂N(001)", "note": "A reacted structure lies 0.8 eV lower in PBEsol. Its own record lists doubts.", "PBEsol": 0.29, "r²SCAN+rVV10": 0.4, "RPBE": 0.45}, {"member": "bare β-Si₃N₄(0001)", "note": "Its flat form's atoms differ in height by 1.4 Å, so that form isn't a level layer. Its heaped form reaches 1.2 Å deeper than the flat one, into the surface or a hollow of it, and so isn't a mound on top. Its own record lists doubts.", "r²SCAN+rVV10": 0.07, "PBEsol": 0.51, "rev-vdW-DF2": 0.45, "HSE06+D3(BJ)": -0.06}, {"member": "bare θ-TaN(0001), ending in Ta", "note": "Its own record lists doubts.", "PBEsol": 0.44, "r²SCAN+rVV10": 0.35, "RPBE": 0.36}, {"member": "chlorinated monoclinic HfO₂(-111), with 2.3 terminal Cl and 6.9 bridging Cl per nm²", "note": "The surface reacts, and a lower structure may well have been missed.", "r²SCAN+rVV10": 1.28, "PBEsol": 1.26, "rev-vdW-DF2": 1.25, "HSE06+D3(BJ)": 1.1}, {"member": "fluorinated α-Al₂O₃(0001), with 15.3 bridging F per nm²", "r²SCAN+rVV10": 1.28, "PBEsol": 2.33, "rev-vdW-DF2": 2.2}, {"member": "graphene", "note": "In PBEsol and rev-vdW-DF2 its lone adatom is another, from a wider search. Its own record lists doubts.", "r²SCAN+rVV10": 1.28, "PBEsol": 1.82, "rev-vdW-DF2": 1.99}, {"member": "hydroxylated monoclinic HfO₂(-111), with 2.3 terminal OH and 2.3 bridging OH per nm²", "note": "Its own record lists doubts.", "r²SCAN+rVV10": 1.2, "PBEsol": 1.5, "rev-vdW-DF2": 1.57, "HSE06+D3(BJ)": 1.1}, {"member": "hydroxylated α-Al₂O₃(0001), with 15.3 bridging OH per nm²", "note": "Its flat form's atoms differ in height by 1.1 Å, so that form isn't a level layer. Its own record lists doubts.", "r²SCAN+rVV10": 1.44, "PBEsol": 2.49, "rev-vdW-DF2": 2.33, "HSE06+D3(BJ)": 1.26}, {"member": "monolayer 1T-HfS₂", "note": "A reacted structure lies 0.7 eV lower in r²SCAN+rVV10. Its own record lists doubts.", "r²SCAN+rVV10": -0.3, "PBEsol": -0.46, "rev-vdW-DF2": -0.3, "HSE06+D3(BJ)": -0.43}, {"member": "monolayer 1T-PtSe₂", "note": "A reacted structure lies 3.5 eV lower in r²SCAN+rVV10. Its own record lists doubts.", "r²SCAN+rVV10": 0.72, "PBEsol": 0.89, "rev-vdW-DF2": 0.93, "HSE06+D3(BJ)": 0.73}, {"member": "monolayer MoSe₂", "note": "A reacted structure lies 2.8 eV lower in r²SCAN+rVV10. In PBEsol and rev-vdW-DF2 its lone adatom is another, from a wider search. Its own record lists doubts.", "r²SCAN+rVV10": 0.99, "PBEsol": 1.54, "rev-vdW-DF2": 1.66, "HSE06+D3(BJ)": 0.86}, {"member": "monolayer MoS₂", "note": "A reacted structure lies 2.8 eV lower in r²SCAN+rVV10. Its own record lists doubts.", "r²SCAN+rVV10": 0.9, "HSE06+D3(BJ)": 0.7}, {"member": "monolayer WSe₂", "note": "A reacted structure lies 2.9 eV lower in r²SCAN+rVV10. Its own record lists doubts.", "r²SCAN+rVV10": 1.12, "HSE06+D3(BJ)": 1.0}, {"member": "monolayer WS₂", "note": "In rev-vdW-DF2 its lone adatom is another, from a wider search. Its own record lists doubts.", "r²SCAN+rVV10": 1.09, "HSE06+D3(BJ)": 0.99}, {"member": "monolayer h-BN", "note": "Its flat form's atoms differ in height by 1.0 Å, so that form isn't a level layer.", "PBEsol": 2.33, "rev-vdW-DF2": 2.2, "HSE06+D3(BJ)": 1.15}, {"member": "α-cristobalite SiO₂(101) with 2.4 OSiMe₃ and 2.4 OH per nm²", "note": "A reacted structure lies 0.3 eV lower in r²SCAN+rVV10. Its own record lists doubts.", "r²SCAN+rVV10": 1.32, "PBEsol": 2.45, "rev-vdW-DF2": 2.22, "HSE06+D3(BJ)": 1.13}, {"member": "α-cristobalite SiO₂(101) with 4.9 Cl per nm²", "note": "A reacted structure lies 3.4 eV lower in r²SCAN+rVV10. Its own record lists doubts.", "r²SCAN+rVV10": 1.26, "PBEsol": 2.32, "rev-vdW-DF2": 2.15, "HSE06+D3(BJ)": 1.1}, {"member": "α-cristobalite SiO₂(101) with 4.9 F per nm²", "note": "Its own record lists doubts.", "r²SCAN+rVV10": 1.28, "PBEsol": 2.33, "rev-vdW-DF2": 2.19}, {"member": "α-cristobalite SiO₂(101) with 4.9 NH₂ per nm²", "note": "Its own record lists doubts.", "r²SCAN+rVV10": 1.42, "PBEsol": 2.59, "rev-vdW-DF2": 2.35, "HSE06+D3(BJ)": 1.26}, {"member": "α-cristobalite SiO₂(101) with 4.9 Si–CH₃ per nm²", "note": "Its flat form's atoms differ in height by 0.8 Å, so that form isn't a level layer. Its own record lists doubts.", "r²SCAN+rVV10": 1.29, "PBEsol": 2.34, "rev-vdW-DF2": 2.18, "HSE06+D3(BJ)": 1.16}, {"member": "α-cristobalite SiO₂(101) with 4.9 Si–H per nm²", "note": "A reacted structure lies 1.8 eV lower in r²SCAN+rVV10. Its own record lists doubts.", "r²SCAN+rVV10": 1.27, "PBEsol": 2.36, "rev-vdW-DF2": 2.18, "HSE06+D3(BJ)": 1.13}, {"member": "α-cristobalite SiO₂(101) with 4.9 single silanols per nm²", "note": "A reacted structure lies 1.8 eV lower in r²SCAN+rVV10. Its own record lists doubts.", "r²SCAN+rVV10": 1.42, "PBEsol": 2.51, "rev-vdW-DF2": 2.34, "HSE06+D3(BJ)": 1.28}, {"member": "β-Si₃N₄(10-10) with 4.5 NH₂ and 4.5 NH per nm²", "note": "Its flat form's atoms differ in height by 1.4 Å, so that form isn't a level layer. Its own record lists doubts.", "r²SCAN+rVV10": 1.43, "PBEsol": 2.5, "rev-vdW-DF2": 2.35, "HSE06+D3(BJ)": 1.37}, {"member": "θ-TaN(0001), with a full layer of NH in the places of the next N", "note": "A reacted structure lies 2.9 eV lower in PBEsol. Its own record lists doubts.", "PBEsol": 0.23, "r²SCAN+rVV10": 0.09, "RPBE": 0.51}]}, {"quantity": "energy per atom over the bulk metal, in eV"}, {"quantity": "heaped less flat, for the whole cluster (positive if flat is lower), in eV"}]}